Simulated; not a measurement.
{"series": "Paramagnetic pairs with Mg on a site of Al in θ-Al₂O₃, at the charge -1", "what_changes": "its partner (a small v is a vacancy)", "about": "These values are gathered from the members' own records, and the series may have further members that aren't given here. A pair of members is compared in the methods that have both. The methods disagree on it if two put it in opposite orders, each by more than any stated margin, and it's otherwise too close to tell if one is within that margin. Signs are counted likewise. A percentage is null where the mean size is within the margin. Agreement between methods doesn't show that they're right.", "quantities": [{"quantity": "the principal hyperfine coupling of ²⁷Al, for the shell and along the axis where it's largest in HSE06, in MHz", "methods_and_checks": ["These are calculated by DFT in VASP, in HSE06, a dielectric-dependent PBE0, r²SCAN and PBEsol, all at HSE06's static structure, with no spin–orbit coupling. Even in the hybrids, a small isotropic part can be off by tens of per cent or more for that reason, as each record's tests on radicals show. Each cell has one k-point. For the same spin density a coupling goes as 1/S. Against measured couplings, HSE06's median error in size was 7% for nuclei other than transition-metal guests' own, which passed our check, and 39% for those, which missed it: d³ and d⁵ ions were too small, and the d⁷ and d⁸ ions of Co, Ni and Cu too large."], "members": [{"member": "F_O, S = 1/2", "note": "on site 1 of O's 3 kinds (3 Al at a mean 1.83 Å in the crystal) and site 2 of Al's 2 kinds (6 O at a mean 1.93 Å in the crystal); never the lowest charge", "HSE06": 662.0, "DD-PBE0": 670.0, "r²SCAN": 635.0, "PBEsol": 580.0}, {"member": "H_i, S = 1/2", "note": "on site 2 of Al's 2 kinds (6 O at a mean 1.93 Å in the crystal); never the lowest charge", "HSE06": 36.5, "DD-PBE0": 34.7, "r²SCAN": 36.3, "PBEsol": 51.5}, {"member": "Hf_Al, S = 1/2", "note": "on site 2 of Al's 2 kinds (6 O at a mean 1.93 Å in the crystal) and site 2 of Al's 2 kinds (6 O at a mean 1.93 Å in the crystal)", "HSE06": 71.6, "DD-PBE0": 67.4, "r²SCAN": 73.6, "PBEsol": 88.0}, {"member": "Si_Al, S = 1/2", "note": "on site 1 of Al's 2 kinds (4 O at a mean 1.77 Å in the crystal) and site 2 of Al's 2 kinds (6 O at a mean 1.93 Å in the crystal); never the lowest charge", "HSE06": 161.0, "DD-PBE0": 158.0, "r²SCAN": 161.0, "PBEsol": 171.0}, {"member": "v_Al, S = 3/2", "note": "on site 1 of Al's 2 kinds (4 O at a mean 1.77 Å in the crystal) and site 2 of Al's 2 kinds (6 O at a mean 1.93 Å in the crystal); another state is close", "HSE06": -12.7, "DD-PBE0": -14.1, "r²SCAN": -10.3, "PBEsol": -8.44}], "agreement": {"margin": 1.0, "all methods": {"on_each_member's_sign": {"agree": 5, "disagree": 0}, "on_each_pair's_order": {"agree": 10, "disagree": 0}}, "DD-PBE0 against HSE06": {"on_each_member's_sign": {"agree": 5, "disagree": 0}, "on_each_pair's_order": {"agree": 10, "disagree": 0}, "mean_difference": -0.48, "mean_absolute_difference_as_percent_of_the_mean_size": 1.9, "mean_absolute_difference_in_changes_between_members_as_percent_of_their_mean_size": 1.8}, "r²SCAN against HSE06": {"on_each_member's_sign": {"agree": 5, "disagree": 0}, "on_each_pair's_order": {"agree": 10, "disagree": 0}, "mean_difference": -4.56, "mean_absolute_difference_as_percent_of_the_mean_size": 3.3, "mean_absolute_difference_in_changes_between_members_as_percent_of_their_mean_size": 4.1}, "PBEsol against HSE06": {"on_each_member's_sign": {"agree": 5, "disagree": 0}, "on_each_pair's_order": {"agree": 10, "disagree": 0}, "mean_difference": -7.27, "mean_absolute_difference_as_percent_of_the_mean_size": 13.5, "mean_absolute_difference_in_changes_between_members_as_percent_of_their_mean_size": 14.1}}}, {"quantity": "the principal hyperfine coupling of ¹⁷O, for the shell and along the axis where it's largest in HSE06, in MHz", "methods_and_checks": ["These are calculated by DFT in VASP, in HSE06, a dielectric-dependent PBE0, r²SCAN and PBEsol, all at HSE06's static structure, with no spin–orbit coupling. Even in the hybrids, a small isotropic part can be off by tens of per cent or more for that reason, as each record's tests on radicals show. Each cell has one k-point. For the same spin density a coupling goes as 1/S. Against measured couplings, HSE06's median error in size was 7% for nuclei other than transition-metal guests' own, which passed our check, and 39% for those, which missed it: d³ and d⁵ ions were too small, and the d⁷ and d⁸ ions of Co, Ni and Cu too large."], "members": [{"member": "F_O, S = 1/2", "note": "on site 1 of O's 3 kinds (3 Al at a mean 1.83 Å in the crystal) and site 2 of Al's 2 kinds (6 O at a mean 1.93 Å in the crystal); never the lowest charge", "HSE06": -185.0, "DD-PBE0": -189.0, "r²SCAN": -186.0, "PBEsol": -161.0}, {"member": "H_i, S = 1/2", "note": "on site 2 of Al's 2 kinds (6 O at a mean 1.93 Å in the crystal); never the lowest charge", "HSE06": -244.0, "DD-PBE0": -251.0, "r²SCAN": -252.0, "PBEsol": -219.0}, {"member": "Hf_Al, S = 1/2", "note": "on site 2 of Al's 2 kinds (6 O at a mean 1.93 Å in the crystal) and site 2 of Al's 2 kinds (6 O at a mean 1.93 Å in the crystal)", "HSE06": -119.0, "DD-PBE0": -118.0, "r²SCAN": -126.0, "PBEsol": -123.0}, {"member": "Si_Al, S = 1/2", "note": "on site 1 of Al's 2 kinds (4 O at a mean 1.77 Å in the crystal) and site 2 of Al's 2 kinds (6 O at a mean 1.93 Å in the crystal); never the lowest charge", "HSE06": -192.0, "DD-PBE0": -194.0, "r²SCAN": -195.0, "PBEsol": -181.0}, {"member": "v_Al, S = 3/2", "note": "on site 1 of Al's 2 kinds (4 O at a mean 1.77 Å in the crystal) and site 2 of Al's 2 kinds (6 O at a mean 1.93 Å in the crystal); another state is close", "HSE06": -105.0, "DD-PBE0": -108.0, "r²SCAN": -120.0, "PBEsol": -83.0}], "agreement": {"margin": 1.0, "all methods": {"on_each_member's_sign": {"agree": 5, "disagree": 0}, "on_each_pair's_order": {"agree": 10, "disagree": 0}}, "DD-PBE0 against HSE06": {"on_each_member's_sign": {"agree": 5, "disagree": 0}, "on_each_pair's_order": {"agree": 10, "disagree": 0}, "mean_difference": -3.0, "mean_absolute_difference_as_percent_of_the_mean_size": 2.0, "mean_absolute_difference_in_changes_between_members_as_percent_of_their_mean_size": 5.1}, "r²SCAN against HSE06": {"on_each_member's_sign": {"agree": 5, "disagree": 0}, "on_each_pair's_order": {"agree": 10, "disagree": 0}, "mean_difference": -6.8, "mean_absolute_difference_as_percent_of_the_mean_size": 4.0, "mean_absolute_difference_in_changes_between_members_as_percent_of_their_mean_size": 9.4}, "PBEsol against HSE06": {"on_each_member's_sign": {"agree": 5, "disagree": 0}, "on_each_pair's_order": {"agree": 10, "disagree": 0}, "mean_difference": 15.6, "mean_absolute_difference_as_percent_of_the_mean_size": 10.2, "mean_absolute_difference_in_changes_between_members_as_percent_of_their_mean_size": 20.2}}}]}